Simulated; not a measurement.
{"material": "P2₁ HfZrO₄(10-2) [ferroelectric hafnia (210)] on Pna2₁ ZnGeN₂(010)", "family": "junctions of semiconductors and insulators", "design": {"substrate": "ZnGeN2", "film": "HfZrO4 P2_1", "fit": 1}, "method": "One abrupt interface between two stoichiometric slabs in vacuum, at 0 K, with the film strained to the substrate. Indices are on the axes of each space group's standard setting. Each crystal was relaxed beforehand in r²SCAN+rVV10 in VASP. The learned potential PET-MAD ranked its faces and endings, and with D3 chose the arrangement, and but for magnetic metals and some other magnets set the film's thinning and inner displacements and each slab's far face, which DFT holds as they are. r²SCAN+rVV10 in our DFT code (PAW, 480 eV, dipole correction) relaxed up to 6 Å on each side of the interface, and the same atoms of each slab alone, for up to three pairs of endings. The values are those of the pair with the highest work of separation less the cost of its two cuts, which is the potential's less what the bare slabs gain in DFT. Band edges are those of the unstrained bulk crystals in HSE06, plus any spin–orbit shift from r²SCAN in VASP, lined up by the atoms' potentials in each slab's middle, and followed to the interface along any field there.", "check_against_measurements": {"summary": "The valence offsets were compared with published measurements on 103 pairs, whatever face was measured, and the conduction offsets on 40, many of them derived from measured gaps. They were 0.91 and 0.93 eV off (root mean square). Half of the valence offsets were within 0.38 eV, but 19 missed by over 1 eV, and the worst by 3.9 eV. Sorted afterwards, those with a face that is said to be made neutral by a partly filled plane, or with a warning of a field, did no better than predicting no change, and those with a gap of over 6 eV were about 1.2 eV off. The work and the dipole are unchecked. About a fifth of the library was added after this comparison: most of its magnets, ordered alloys and semimetals, every crystal of over 24 atoms, and those with Pr, Nd or a noble gas.", "properties": {"valence offset": {"bar": "missed, with a mean error in a change of 0.92 eV, against a bar of 0.35 and 1.76 for predicting no change", "least_change_taken_as_resolved": "0.95 eV"}, "conduction offset": {"bar": "missed, with a mean error in a change of 0.70 eV, against a bar of 0.35 and 1.42 for predicting no change", "least_change_taken_as_resolved": "0.95 eV"}}}, "warnings": ["HfZrO₄ is a small ordered cell, which stands for a crystal whose mixed atoms are usually disordered. Its gap and band edges may differ from a random one's by a few tenths of an eV.", "Nothing tests how far the two crystals would react in time, or whether this interface could be grown. Other faces, endings or oxygen contents can give very different values."], "substrate": {"formula": "ZnGeN2", "space_group": "Pna2_1", "lattice_lengths_A": [5.439, 6.42, 5.182], "face": "(010)", "cells_in_the_ending": 1, "outer_planes_before_relaxing": "ZnGeN₂, ZnGeN₂ at 1.7 Å", "on_the_relaxed_bare_face": "each element's outermost atom lies at a depth of 0.0 Å for N, 0.3 Å for Zn and 0.4 Å for Ge", "hse06_gap_eV": 3.26, "r2scan_rvv10_gap_without_spin_orbit_coupling_eV": 2.27, "spin_orbit_coupling_included": true, "bare_ionisation_energy_eV": 6.92, "bare_electron_affinity_eV": 3.66}, "film": {"formula": "HfZrO4", "space_group": "P2_1", "lattice_lengths_A": [5.039, 5.06, 5.247], "face": "(10-2)", "cells_in_the_ending": 1, "outer_planes_before_relaxing": "HfO, ZrO at 0.3 Å, O₃ at 0.7 Å, O₂ at 1.1 Å", "on_the_relaxed_bare_face": "each element's outermost atom lies at a depth of 0.0 Å for O, 0.7 Å for Zr and 0.9 Å for Hf", "note": "The lattice lengths are the unstrained crystal's, and the bare levels the strained film's.", "hse06_gap_eV": 5.72, "r2scan_rvv10_gap_without_spin_orbit_coupling_eV": 4.6, "spin_orbit_coupling_included": true, "bare_ionisation_energy_eV": 7.68, "bare_electron_affinity_eV": 1.96}, "fit": "1 cell of HfZrO₄(10-2) on 2 of ZnGeN₂(010), with [010] along [001], in 56.4 Å² and 192 atoms; the film is strained by +2.4% and −4.2% in the plane and +1.3% along its normal", "values": {"valence_offset_eV": -1.38, "conduction_offset_eV": 1.07, "work_of_separation_J_per_m2": 1.91, "shortest_distance_across_A": 1.81, "interface_dipole_eV": -0.63, "alignment": "straddling (type I), with the lower conduction edge in ZnGeN₂ and the higher valence edge in ZnGeN₂"}, "standard_errors": {}, "definitions": {"valence_offset_eV": "The film's valence edge less the substrate's.", "conduction_offset_eV": "The film's conduction edge less the substrate's.", "work_of_separation_J_per_m2": "The energy to part the interface into two relaxed slabs, with the film still strained.", "shortest_distance_across_A": "The shortest distance between an atom of the substrate and one of the film.", "interface_dipole_eV": "How far joining raises the film's levels against the substrate's, from where a common vacuum level puts them."}, "search": ["the learned potential PET-MAD, with D3's dispersion, relaxed 64 placings of 2 pairs of endings, and has a work of separation of 1.91 J/m² for this one", "ZnGeN₂ ends, before relaxing and in one cell of its face, in ZnGeN₂, ZnGeN₂ at 1.7 Å", "HfZrO₄ ends, before relaxing and in one cell of its face, in HfO, ZrO at 0.3 Å, O₃ at 0.7 Å, O₂ at 1.1 Å", "HfZrO₄'s indices are on its ordered cell's axes, and its (10-2) is the (210) face of its parent ferroelectric hafnia", "HfZrO₄ is chiral, and the search may have laid it in either hand"], "other_endings": ["in the same DFT with ZnGeN₂ ending in another arrangement of the same planes, which ranks 0.09 J/m² behind: valence offset −1.77 eV, conduction offset +0.68 eV, dipole −1.06 eV and work of separation 1.77 J/m², with a bare ionisation energy of 6.96 eV for ZnGeN₂ and O–Ge nearest across (its joined cell's furthest atom, of O, moved 0.90 Å)"], "bonding": "shortest distance across 1.81 Å (O–Ge, the film's atom first); contacts within 1.17 times their covalent radii and 0.7 Å of both atoms' shortest: O–Ge 3.5 per nm² at 1.81–1.83 Å, Hf–N 1.8 per nm² at 2.26 Å, Zr–N 3.5 per nm² at 2.29–2.38 Å", "structure": {"cell_A": [[5.182, 0.0, 0.0], [0.0, 10.878, 0.0], [0.0, 0.0, 51.2]], "symbols": "N Zn Ge N N Ge Zn N N Zn Ge N N Ge Zn N N Zn Ge N N Ge Zn N N Zn Ge N N Ge Zn N N Zn Ge N N Ge Zn N N Zn Ge N N Ge Zn N N Zn Ge N N Ge Zn N N Zn Ge N N Ge Zn N N Zn Ge N N Ge Zn N N Zn Ge N N Ge Zn N N Zn Ge N N Ge Zn N N Zn Ge N N Ge Zn N Hf O Zr O O O O O O Zr O Hf Hf O Zr O O O O O O Zr O Hf Hf O Zr O O O O O O Zr O Hf Hf O Zr O O O O O O Zr O Hf Hf O Zr O O O O O O Zr O Hf Hf O Zr O O O O O O Zr O Hf Hf O Zr O O O O O O Zr O Hf Hf O Zr O O O O O O Zr O Hf", "substrate_atoms": 96, "positions_from_the_learned_potential_A": [[0.71, 3.04, 6.84], [5.07, 4.74, 7.15], [2.37, 3.3, 7.24], [3.16, 4.91, 7.09], [3.17, 2.18, 8.46], [2.58, 0.43, 8.56], [5.18, 2.22, 8.52], [0.72, 0.35, 8.67], [3.31, 5.09, 10.09], [2.59, 3.19, 10.22], [5.18, 5.02, 10.2], [0.55, 3.24, 10.27], [0.56, 0.53, 11.69], [5.18, 2.3, 11.79], [2.6, 0.45, 11.8], [3.32, 2.36, 11.88], [0.73, 3.08, 13.3], [0.0, 4.99, 13.39], [2.59, 3.14, 13.4], [3.15, 4.91, 13.49], [3.15, 2.19, 14.9], [2.59, 0.42, 15.0], [0.0, 2.27, 15.01], [0.73, 0.36, 15.09], [3.32, 5.08, 16.51], [2.6, 3.17, 16.6], [5.18, 5.02, 16.61], [0.56, 3.25, 16.7], [0.56, 0.53, 18.11], [5.18, 2.3, 18.21], [2.6, 0.45, 18.22], [3.32, 2.36, 18.3], [0.73, 3.08, 19.72], [0.0, 4.97, 19.76], [2.59, 3.12, 19.82], [3.17, 4.89, 19.85], [3.14, 2.18, 21.33], [2.57, 0.41, 21.47], [5.17, 2.23, 21.4], [0.71, 0.34, 21.53], [3.38, 5.06, 22.78], [2.61, 3.21, 23.03], [0.05, 4.99, 22.9], [0.58, 3.22, 23.06], [0.5, 0.55, 24.54], [5.12, 2.38, 24.59], [2.49, 0.91, 24.74], [3.34, 2.72, 24.85], [0.71, 8.48, 6.84], [5.07, 10.18, 7.15], [2.37, 8.73, 7.24], [3.16, 10.35, 7.09], [3.17, 7.62, 8.46], [2.58, 5.86, 8.56], [5.18, 7.66, 8.52], [0.72, 5.79, 8.67], [3.31, 10.53, 10.09], [2.59, 8.63, 10.22], [5.18, 10.46, 10.2], [0.55, 8.68, 10.27], [0.56, 5.97, 11.69], [5.18, 7.74, 11.79], [2.6, 5.89, 11.8], [3.32, 7.8, 11.88], [0.73, 8.52, 13.3], [0.0, 10.43, 13.39], [2.59, 8.58, 13.4], [3.15, 10.35, 13.49], [3.15, 7.63, 14.9], [2.59, 5.86, 15.0], [0.0, 7.71, 15.01], [0.73, 5.8, 15.09], [3.32, 10.52, 16.51], [2.6, 8.61, 16.6], [5.18, 10.46, 16.61], [0.56, 8.69, 16.7], [0.56, 5.97, 18.11], [5.18, 7.74, 18.21], [2.6, 5.89, 18.22], [3.32, 7.8, 18.3], [0.73, 8.52, 19.72], [5.18, 10.42, 19.82], [2.59, 8.59, 19.84], [3.14, 10.36, 19.95], [3.15, 7.66, 21.36], [2.61, 5.88, 21.31], [0.02, 7.72, 21.44], [0.75, 5.8, 21.39], [3.28, 10.62, 23.07], [2.61, 8.7, 23.22], [5.15, 10.47, 23.06], [0.56, 8.7, 23.16], [0.7, 5.9, 24.3], [0.03, 7.55, 24.56], [2.58, 6.16, 24.17], [3.43, 7.73, 24.86], [0.0, 4.62, 43.45], [4.02, 5.94, 44.27], [3.13, 10.0, 43.64], [4.2, 0.58, 44.36], [4.4, 8.47, 43.46], [1.85, 8.29, 43.32], [3.93, 3.09, 43.35], [1.31, 2.96, 43.26], [1.36, 10.71, 42.91], [0.05, 1.44, 42.84], [1.57, 5.53, 42.54], [3.17, 6.9, 42.72], [0.54, 8.99, 41.9], [3.98, 10.38, 41.83], [2.72, 3.41, 41.68], [4.14, 5.12, 41.75], [4.16, 1.9, 41.13], [1.59, 1.74, 40.94], [4.36, 7.59, 41.03], [1.79, 7.47, 40.86], [1.13, 4.1, 40.49], [0.47, 5.96, 40.43], [1.23, 10.03, 40.24], [2.95, 0.36, 40.18], [0.32, 2.52, 39.43], [3.68, 3.61, 39.46], [3.0, 7.75, 39.15], [3.77, 9.58, 39.16], [4.3, 6.11, 38.8], [1.69, 6.02, 38.65], [4.29, 1.03, 38.64], [1.71, 0.94, 38.49], [1.13, 8.35, 38.19], [0.4, 10.2, 38.15], [1.13, 3.51, 37.86], [3.0, 4.58, 37.86], [0.41, 6.74, 37.07], [3.72, 7.82, 37.07], [2.99, 1.12, 36.78], [3.72, 2.97, 36.74], [4.3, 10.39, 36.45], [1.69, 10.3, 36.29], [4.29, 5.31, 36.28], [1.71, 5.21, 36.13], [1.13, 1.75, 35.84], [0.4, 3.61, 35.8], [1.13, 7.79, 35.5], [3.0, 8.86, 35.5], [0.41, 0.15, 34.72], [3.72, 1.22, 34.71], [2.99, 5.4, 34.42], [3.72, 7.25, 34.38], [4.3, 3.79, 34.09], [1.69, 3.7, 33.93], [4.29, 9.59, 33.92], [1.71, 9.49, 33.77], [1.13, 6.03, 33.48], [0.4, 7.88, 33.44], [1.13, 1.19, 33.15], [3.0, 2.26, 33.14], [0.41, 4.43, 32.36], [3.72, 5.5, 32.36], [2.99, 9.68, 32.06], [3.72, 0.65, 32.03], [4.3, 8.07, 31.73], [1.69, 7.98, 31.58], [4.29, 2.99, 31.57], [1.7, 2.92, 31.44], [1.14, 10.28, 31.11], [0.41, 1.25, 31.15], [1.16, 5.41, 30.7], [2.98, 6.52, 30.74], [0.38, 8.66, 30.01], [3.71, 9.76, 30.01], [3.03, 3.1, 29.81], [3.81, 4.92, 29.71], [4.32, 1.47, 29.47], [1.71, 1.4, 29.36], [4.26, 7.27, 29.14], [1.68, 7.23, 28.97], [1.43, 3.78, 28.44], [0.32, 5.64, 28.57], [1.08, 9.74, 28.41], [2.97, 10.82, 28.45], [0.41, 2.05, 27.83], [3.85, 3.19, 27.81], [2.86, 7.36, 27.08], [3.66, 9.25, 27.25], [4.02, 5.7, 26.94], [1.53, 5.75, 26.88], [4.27, 0.73, 27.03], [1.73, 0.69, 26.85], [0.95, 8.22, 25.99], [0.32, 10.08, 26.52], [0.82, 3.06, 26.01], [2.65, 4.08, 26.55]], "relaxed_positions_A": [[0.71, 3.04, 6.84], [5.07, 4.74, 7.15], [2.37, 3.3, 7.24], [3.16, 4.91, 7.09], [3.17, 2.18, 8.46], [2.58, 0.43, 8.56], [5.18, 2.22, 8.52], [0.72, 0.35, 8.67], [3.31, 5.09, 10.09], [2.59, 3.19, 10.22], [5.18, 5.02, 10.2], [0.55, 3.24, 10.27], [0.56, 0.53, 11.69], [5.18, 2.3, 11.79], [2.6, 0.45, 11.8], [3.32, 2.36, 11.88], [0.73, 3.08, 13.3], [0.0, 4.99, 13.39], [2.59, 3.14, 13.4], [3.15, 4.91, 13.49], [3.15, 2.19, 14.9], [2.59, 0.42, 15.0], [0.0, 2.27, 15.01], [0.73, 0.36, 15.09], [3.32, 5.08, 16.51], [2.6, 3.17, 16.6], [5.18, 5.02, 16.61], [0.56, 3.25, 16.7], [0.56, 0.53, 18.11], [5.18, 2.3, 18.21], [2.6, 0.45, 18.22], [3.32, 2.36, 18.3], [0.73, 3.08, 19.72], [0.0, 4.97, 19.76], [2.59, 3.13, 19.82], [3.17, 4.89, 19.86], [3.14, 2.18, 21.34], [2.56, 0.42, 21.47], [5.17, 2.23, 21.4], [0.7, 0.34, 21.53], [3.37, 5.06, 22.78], [2.61, 3.21, 23.04], [0.04, 4.98, 22.9], [0.58, 3.21, 23.07], [0.49, 0.55, 24.56], [5.11, 2.38, 24.6], [2.49, 0.91, 24.73], [3.33, 2.73, 24.87], [0.71, 8.48, 6.84], [5.07, 10.18, 7.15], [2.37, 8.73, 7.24], [3.16, 10.35, 7.09], [3.17, 7.62, 8.46], [2.58, 5.86, 8.56], [5.18, 7.66, 8.52], [0.72, 5.79, 8.67], [3.31, 10.53, 10.09], [2.59, 8.63, 10.22], [5.18, 10.46, 10.2], [0.55, 8.68, 10.27], [0.56, 5.97, 11.69], [5.18, 7.74, 11.79], [2.6, 5.89, 11.8], [3.32, 7.8, 11.88], [0.73, 8.52, 13.3], [0.0, 10.43, 13.39], [2.59, 8.58, 13.4], [3.15, 10.35, 13.49], [3.15, 7.63, 14.9], [2.59, 5.86, 15.0], [0.0, 7.71, 15.01], [0.73, 5.8, 15.09], [3.32, 10.52, 16.51], [2.6, 8.61, 16.6], [5.18, 10.46, 16.61], [0.56, 8.69, 16.7], [0.56, 5.97, 18.11], [5.18, 7.74, 18.21], [2.6, 5.89, 18.22], [3.32, 7.8, 18.3], [0.73, 8.52, 19.72], [5.18, 10.42, 19.82], [2.59, 8.59, 19.83], [3.14, 10.36, 19.96], [3.15, 7.66, 21.36], [2.61, 5.88, 21.32], [0.02, 7.72, 21.44], [0.75, 5.8, 21.4], [3.27, 10.62, 23.07], [2.61, 8.69, 23.22], [5.15, 10.48, 23.06], [0.56, 8.71, 23.18], [0.69, 5.9, 24.31], [0.03, 7.55, 24.57], [2.57, 6.14, 24.18], [3.42, 7.72, 24.88], [0.0, 4.62, 43.47], [4.02, 5.94, 44.28], [3.13, 10.01, 43.66], [4.2, 0.58, 44.38], [4.4, 8.48, 43.48], [1.85, 8.3, 43.34], [3.93, 3.1, 43.37], [1.32, 2.96, 43.28], [1.36, 10.72, 42.93], [0.05, 1.44, 42.86], [1.57, 5.53, 42.56], [3.17, 6.9, 42.74], [0.54, 9.0, 41.91], [3.98, 10.39, 41.85], [2.72, 3.42, 41.69], [4.14, 5.13, 41.77], [4.16, 1.9, 41.15], [1.59, 1.75, 40.96], [4.36, 7.59, 41.05], [1.79, 7.48, 40.87], [1.13, 4.1, 40.5], [0.47, 5.97, 40.44], [1.23, 10.04, 40.26], [2.95, 0.36, 40.2], [0.32, 2.53, 39.44], [3.69, 3.62, 39.47], [3.0, 7.76, 39.16], [3.78, 9.58, 39.17], [4.3, 6.12, 38.82], [1.69, 6.02, 38.66], [4.29, 1.03, 38.65], [1.71, 0.94, 38.5], [1.13, 8.36, 38.21], [0.4, 10.21, 38.17], [1.13, 3.51, 37.88], [3.0, 4.59, 37.87], [0.41, 6.75, 37.09], [3.72, 7.83, 37.09], [2.99, 1.13, 36.8], [3.72, 2.98, 36.76], [4.3, 10.4, 36.46], [1.69, 10.3, 36.31], [4.29, 5.31, 36.3], [1.71, 5.22, 36.14], [1.13, 1.76, 35.85], [0.4, 3.61, 35.81], [1.13, 7.79, 35.52], [3.0, 8.87, 35.52], [0.41, 0.15, 34.73], [3.72, 1.23, 34.73], [2.99, 5.41, 34.44], [3.72, 7.26, 34.4], [4.3, 3.8, 34.1], [1.69, 3.7, 33.95], [4.29, 9.59, 33.94], [1.71, 9.5, 33.79], [1.13, 6.04, 33.49], [0.4, 7.89, 33.45], [1.13, 1.19, 33.16], [3.0, 2.27, 33.16], [0.41, 4.43, 32.37], [3.72, 5.51, 32.37], [2.99, 9.69, 32.08], [3.72, 0.66, 32.04], [4.3, 8.08, 31.75], [1.69, 7.98, 31.59], [4.29, 3.0, 31.58], [1.7, 2.92, 31.46], [1.12, 10.29, 31.14], [0.41, 1.26, 31.16], [1.16, 5.42, 30.72], [2.98, 6.53, 30.74], [0.38, 8.66, 30.02], [3.7, 9.76, 30.03], [3.02, 3.1, 29.82], [3.8, 4.92, 29.72], [4.32, 1.47, 29.49], [1.71, 1.4, 29.38], [4.27, 7.28, 29.18], [1.68, 7.24, 28.99], [1.42, 3.78, 28.47], [0.32, 5.65, 28.58], [1.07, 9.75, 28.42], [2.97, 10.82, 28.47], [0.41, 2.05, 27.84], [3.84, 3.19, 27.82], [2.84, 7.37, 27.06], [3.66, 9.25, 27.27], [4.01, 5.71, 26.96], [1.52, 5.75, 26.89], [4.27, 0.73, 27.05], [1.73, 0.69, 26.87], [0.95, 8.22, 26.01], [0.31, 10.09, 26.52], [0.82, 3.06, 26.03], [2.65, 4.08, 26.56]], "largest_force_eV_per_A": 0.05}, "run_times": ["structure search with the learned potential PET-MAD and D3 (192 atoms): 1,098 s on 16 vCPUs (AMD EPYC).", "r²SCAN+rVV10 potentials and edges of a bulk crystal in our DFT code, 2 runs (12 to 16 atoms): 9 to 10 s each on 16 vCPUs (AMD EPYC).", "HSE06 band edges of a bulk crystal in our DFT code, 2 runs (12 to 16 atoms): 15 to 16 s each on 16 vCPUs (AMD EPYC, Intel Xeon).", "r²SCAN+rVV10 relaxation of a slab in our DFT code, 5 runs (96 to 192 atoms): 82 to 2,001 s each on 16 vCPUs (AMD EPYC, Intel Xeon).", "r²SCAN+rVV10 single point of a slab in our DFT code, 5 runs (96 to 192 atoms): 38 to 212 s each on 16 vCPUs (AMD EPYC, Intel Xeon)."]}